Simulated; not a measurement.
{"material": "amorphous Ge₂₈As₁₈Si₁₁Se₄₃", "family": "chalcogenide glasses", "design": {"Ge": 28, "As": 18, "Sb": 0, "Si": 11, "Ga": 0, "chalcogens": {"Se": 100}}, "nominal_atomic_percent": {"Ge": 28, "As": 18, "Si": 11, "Se": 43.0}, "method": "One small cell of this glass, which a learned potential quenched from the melt. r²SCAN-D3 in the DFT code relaxed the atoms without spin, in a cell whose volume the potential had set, and HSE06 was run on the result. A gap lies between a cell's highest filled and lowest empty levels at Γ. The gap without tail states leaves about four orbitals per hundred atoms out of each band. The formation energy is from the elements' crystals, with no correction. The quench is many orders of magnitude faster than any real melt's, and the glass has no hydrogen or pores, so a deposited film may be denser or lighter. This composition may crystallise or unmix when it is really melted. In tests r²SCAN-D3 lowered the potential's resting cells by 20 to 75 meV/atom, so the potential's structures are approximate.", "check_against_measurements": "None of these values has been checked against measurements.", "atoms_in_the_cell": {"As": 14, "Ge": 22, "Se": 34, "Si": 9}, "shows_crystalline_order": false, "formation_energy_ev_per_atom": -0.125, "r2scan_gap_ev": 0.473, "r2scan_gap_without_tail_states_ev": 1.399, "hse06_gap_ev": 0.753, "hse06_gap_without_tail_states_ev": 1.819, "relaxation": {"converged": true, "steps": 11, "energy_change_ev": -1.65, "largest_force_left_ev_per_angstrom": 0.036}, "structure_from_the_learned_potential": {"cubic_cell_side_angstrom": 13.022, "positions_angstrom": {"As": [[5.974, 6.605, 2.634], [11.355, 5.292, 10.696], [5.598, 5.732, 9.306], [1.76, 12.085, 11.546], [2.073, 1.431, 1.964], [4.869, 8.484, 1.418], [4.103, 2.21, 12.359], [9.782, 4.711, 7.432], [9.317, 4.154, 9.798], [8.275, 9.471, 1.653], [4.219, 4.89, 5.893], [6.199, 5.991, 6.917], [7.54, 3.945, 6.598], [2.802, 0.143, 5.325]], "Ge": [[12.964, 3.15, 5.617], [1.812, 5.58, 6.655], [3.232, 12.287, 2.89], [7.384, 4.027, 4.035], [4.327, 2.157, 5.427], [0.972, 1.362, 4.207], [3.226, 8.25, 8.448], [5.895, 2.141, 7.384], [5.837, 9.437, 10.93], [11.336, 1.139, 8.843], [11.761, 11.61, 6.057], [5.363, 3.24, 9.547], [1.05, 6.637, 9.034], [2.817, 7.144, 1.025], [10.867, 2.571, 6.867], [4.243, 9.788, 3.46], [9.757, 1.416, 4.991], [4.544, 11.462, 8.029], [7.693, 12.926, 4.944], [0.826, 12.769, 0.709], [3.468, 8.483, 10.927], [7.474, 8.243, 3.643]], "Se": [[12.408, 8.38, 8.88], [2.289, 10.431, 8.186], [5.35, 11.95, 10.536], [11.791, 0.115, 4.14], [1.409, 3.317, 7.477], [5.723, 9.236, 8.421], [9.258, 7.4, 4.979], [11.466, 12.934, 0.51], [9.594, 2.904, 12.967], [9.65, 3.229, 3.493], [8.823, 7.849, 9.04], [12.885, 5.456, 4.66], [10.736, 8.842, 12.104], [3.068, 6.304, 11.863], [6.205, 9.806, 4.898], [10.478, 9.972, 2.467], [7.402, 6.571, 12.278], [7.229, 0.192, 7.361], [10.107, 6.098, 1.639], [12.954, 3.919, 0.956], [1.892, 9.766, 12.151], [0.553, 7.589, 1.649], [12.745, 12.383, 8.061], [6.045, 1.872, 3.729], [9.441, 10.932, 6.163], [2.949, 4.979, 2.393], [2.884, 8.135, 4.698], [9.618, 0.321, 10.287], [4.981, 12.034, 1.03], [3.132, 2.68, 10.207], [1.253, 10.987, 2.247], [12.656, 2.156, 10.619], [12.548, 9.48, 5.355], [6.377, 2.461, 11.559]], "Si": [[10.765, 7.549, 10.226], [10.908, 1.369, 11.845], [7.854, 6.047, 10.064], [9.162, 7.685, 0.293], [3.971, 12.804, 12.181], [4.071, 6.308, 4.032], [10.992, 4.727, 0.017], [0.646, 5.492, 2.477], [10.364, 9.37, 4.679]]}}, "structure_relaxed_by_dft": {"cubic_cell_side_angstrom": 13.022, "positions_angstrom": {"As": [[5.935, 6.519, 2.58], [11.311, 5.19, 10.588], [5.609, 5.687, 9.257], [1.689, 12.226, 11.624], [1.744, 1.67, 1.985], [4.847, 8.579, 1.662], [4.068, 2.283, 12.275], [9.653, 4.6, 7.375], [9.214, 4.11, 9.802], [8.249, 9.422, 1.638], [4.177, 4.844, 6.022], [6.199, 6.166, 6.909], [7.437, 4.086, 6.403], [2.973, 12.997, 5.122]], "Ge": [[12.894, 2.992, 5.752], [1.823, 5.588, 6.723], [3.004, 12.68, 2.702], [7.652, 4.015, 3.827], [4.384, 2.229, 5.082], [0.941, 1.26, 4.315], [2.995, 8.504, 8.874], [5.962, 2.181, 7.156], [5.924, 9.683, 11.152], [11.294, 1.07, 8.829], [11.826, 11.451, 6.181], [5.44, 3.182, 9.405], [1.288, 6.566, 9.04], [2.813, 7.3, 1.176], [10.676, 2.424, 6.823], [4.218, 9.898, 3.746], [9.792, 1.236, 4.858], [4.651, 11.315, 7.966], [7.655, 12.843, 4.767], [0.637, 12.851, 0.765], [3.491, 8.923, 11.216], [7.466, 8.127, 3.609]], "Se": [[12.54, 8.261, 8.83], [2.394, 10.455, 7.692], [5.307, 12.146, 10.557], [11.872, 12.914, 4.2], [1.35, 3.301, 7.552], [5.511, 8.975, 8.657], [9.318, 7.26, 4.879], [11.286, 12.776, 0.532], [9.587, 2.876, 12.918], [9.954, 3.233, 3.561], [8.914, 7.75, 8.87], [12.956, 5.287, 4.736], [10.683, 8.863, 11.966], [2.926, 6.645, 11.948], [6.376, 9.692, 4.96], [10.399, 9.997, 2.572], [7.341, 6.695, 12.168], [7.467, 0.371, 7.234], [10.129, 6.127, 1.499], [12.972, 4.009, 0.84], [1.586, 9.904, 12.242], [0.542, 7.639, 1.957], [12.833, 12.364, 8.101], [6.452, 1.782, 3.636], [9.561, 10.756, 6.318], [2.981, 5.046, 2.382], [3.076, 8.041, 4.967], [9.555, 0.231, 10.248], [4.841, 12.187, 1.201], [3.194, 2.633, 10.041], [1.187, 11.149, 2.358], [12.623, 1.975, 10.657], [12.613, 9.366, 5.315], [6.364, 2.562, 11.524]], "Si": [[10.841, 7.48, 10.143], [10.841, 1.225, 11.863], [7.853, 6.07, 10.008], [9.139, 7.717, 0.178], [3.92, 12.885, 12.22], [4.143, 6.268, 4.151], [10.948, 4.716, 12.927], [0.659, 5.451, 2.499], [10.384, 9.258, 4.734]]}}, "run_times": ["a learned potential's quench at 0.5 K/ps in LAMMPS, 4 melts to a run, 4 runs (400 atoms): 9,217 to 9,330 s each on 4 vCPUs (AMD EPYC).", "a learned potential's quench of 6 small cells in LAMMPS (79 atoms): 295 s on 4 vCPUs (AMD EPYC).", "r²SCAN-D3 relaxation, 6 runs (77 to 79 atoms): 155 to 299 s each on 16 vCPUs (AMD EPYC, Intel Xeon).", "r²SCAN-D3 single point, 6 runs (77 to 79 atoms): 8 to 15 s each on 16 vCPUs (AMD EPYC, Intel Xeon).", "HSE06 single point, 6 runs (77 to 79 atoms): 23 to 45 s each on 16 vCPUs (AMD EPYC, Intel Xeon)."]}